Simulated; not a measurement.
{"formula": "Bi6ZrO8(PO4)2", "space_group": "C2", "property": "elastic stiffness", "method": {"name": "r²SCAN, from the stresses under strains of about 1% with the atoms relaxed, at 0 K", "program": "dft", "known_error": "In our tests of r²SCAN on semiconductors and insulators without moments, the bulk modulus was typically 6% from the measured one (167 crystals), and the shear modulus 4%, mostly too high (57)."}, "notes": ["The constants are the independent ones, in Voigt's notation, with x along a and y in the plane of a and b.", "The first three moduli are a polycrystal's, as Hill's means of Reuss's and Voigt's bounds, and they give the sound speeds and the Debye temperature. The hydrostatic bulk modulus is a single crystal's, in the limit of zero pressure. The minimum conductivity is Cahill's estimate of what vibrations alone would carry in the same solid fully disordered, at high temperature, and isn't the crystal's.", "An elastically stable crystal can still have unstable vibrations.", "The values leave out spin–orbit coupling.", "The remaining notes are on the crystal's structure and ground state.", "With spin–orbit coupling a gap in r²SCAN is usually too narrow, so it needn't be nearer the real one than the gap without."], "caution": "Some of these results are doubtful; see the notes after them.", "values": {"bulk_modulus_GPa": 62.2, "shear_modulus_GPa": 25.7, "young_modulus_GPa": 67.8, "poisson_ratio": 0.32, "elastically_stable": true, "elastic_constants_GPa": {"C11": 87.9, "C12": 27.7, "C13": 47.0, "C22": 157, "C23": 32.1, "C33": 131, "C44": 34.8, "C55": 35.9, "C66": 6.2, "C15": -12.9, "C25": -8.0, "C35": -12.8, "C46": 2.0}, "density_g_per_cm3": 7.73, "hydrostatic_bulk_modulus_GPa": 58.9, "bulk_modulus_bounds_GPa": [58.9, 65.5], "shear_modulus_bounds_GPa": [18.1, 33.3], "universal_anisotropy_index": 4.3, "bulk_over_shear_modulus": 2.42, "young_moduli_along_x_y_z_GPa": [67.5, 145, 103], "linear_compressibilities_along_x_y_z_per_TPa": [8.69, 4.31, 3.99], "longitudinal_sound_speed_km_per_s": 3.53, "transverse_sound_speed_km_per_s": 1.82, "mean_sound_speed_km_per_s": 2.04, "debye_temperature_K": 251, "minimum_lattice_thermal_conductivity_W_per_m_K": 0.68}, "structure": {"cell": {"a": 15.544, "b": 5.476, "c": 11.421, "beta": 132.69}, "sites": [["Bi", "4c", 0.0088, 0, 0.35], ["Bi", "4c", 0.1649, 0.4969, 0.6778], ["Bi", "4c", 0.1795, 0.5591, 0.0169], ["Zr", "2a", 0, 0.9924, 0], ["P", "4c", 0.1341, 0.4889, 0.2798], ["O", "2b", 0, 0.2511, 0.5], ["O", "2b", 0, 0.7656, 0.5], ["O", "4c", 0.0508, 0.7039, 0.1678], ["O", "4c", 0.0708, 0.2521, 0.175], ["O", "4c", 0.1402, 0.474, 0.4174], ["O", "4c", 0.1463, 0.7383, 0.8187], ["O", "4c", 0.1473, 0.232, 0.8144], ["O", "4c", 0.153, 0.9319, 0.0577], ["O", "4c", 0.2501, 0.5139, 0.3198]], "relaxed_in": "r²SCAN", "starting_structure": "a guess, made by putting other elements into another crystal's structure, and relaxing or resizing it with learned potentials"}, "ground_state": {"method": "r²SCAN", "program": "dft", "energy_above_hull_meV_per_atom": 0, "magnetic_order": "none"}, "notes_on_the_results": {"notes": ["The crystal is so anisotropic that its polycrystal's shear modulus, and what follows from that, is only a rough guide.", "The remaining notes are on the crystal's structure and ground state.", "Without spin–orbit coupling, a wide gap in r²SCAN of an oxide of Bi is typically within about 10% of the measured edge of absorption."]}, "run_times": {"this_property": ["r²SCAN relaxation in a fixed cell for the elastic constants, 9 runs (25 atoms, 48 k-points): from 25 s (8 steps) to 2.2 min (9 steps) on 16 vCPUs, summing to 11 min."]}}